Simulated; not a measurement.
{"material": "Fm-3m Au(110) on F-43m ZnSe(110)", "family": "metals on semiconductors and insulators", "design": {"substrate": "ZnSe", "film": "Au", "fit": 1}, "method": "One abrupt interface between two stoichiometric slabs in vacuum, at 0 K, with the film strained to the substrate. Indices are on the axes of each space group's standard setting. Each crystal was relaxed beforehand in r²SCAN+rVV10 in VASP. The learned potential PET-MAD ranked its faces and endings, and with D3 chose the arrangement, and but for magnetic metals and some other magnets set the film's thinning and inner displacements and each slab's far face, which DFT holds as they are. r²SCAN+rVV10 in our DFT code (PAW, 480 eV, dipole correction) relaxed up to 6 Å on each side of the interface, and the same atoms of each slab alone, for up to three pairs of endings. The values are those of the pair with the highest work of separation less the cost of its two cuts, which is the potential's less what the bare slabs gain in DFT. Band edges are those of the unstrained bulk crystals in HSE06, plus any spin–orbit shift from r²SCAN in VASP, lined up by the atoms' potentials in each slab's middle, and followed to the interface along any field there.", "check_against_measurements": {"summary": "The barriers were compared with published measurements on 249 pairs, whatever face was measured and with a pair's two barriers related by its measured gap, and were 0.45 eV off for electrons and 0.53 for holes (root mean square), with the largest misses on wide gaps. Their differences between two substrates under one metal beat predicting none, though for electrons only narrowly without the gaps of over 5 eV, but those between two metals on one substrate didn't: they were 0.44 eV off against 0.38, though 70% of those measured at 0.2 eV or more had the right sign. The works were compared with those of 62 pairs, mostly from liquid drops on ceramics or glass and then raised by 28% (the median by which the solid metals' calculated surface energies exceed their liquids' measured surface tensions), and were 0.76 J/m² too high on average, most of all on nitrides, SiC and diamond, and their differences were worse than predicting none (1.04 against 0.54 J/m²). The dipole is unchecked. Where two metals' barriers were calculated to differ by 0.65 eV or more, the measured difference was typically a third of that, so a ranking of metals is the calculation's, and may not hold in real contacts. The 25 electron barriers that were calculated at 0.6 eV or less, with 1.5 eV or more for holes, were 0.5 eV too low on average. About a fifth of the library was added after this comparison: most of its magnets, ordered alloys and semimetals, every crystal of over 24 atoms, and those with Pr, Nd or a noble gas. Eleven electron barriers with those metals, seven of them Cr's, were then 0.77 eV off, or 0.43 without Cr on BN, which was 2.2 eV too low. Three more were stopped unfinished.", "properties": {"electron barrier": {"bar": "missed, with an error in a change of substrate of 0.63 eV, against a bar of 0.40 and 1.31 for predicting no change", "least_change_taken_as_resolved": "0.65 eV"}, "hole barrier": {"bar": "missed, with an error in a change of substrate of 0.80 eV, against a bar of 0.40 and 1.71 for predicting no change", "least_change_taken_as_resolved": "0.8 eV"}}, "failed": {"a barrier's change between two metals on one substrate": "an error of 0.44 eV, against a bar of 0.40 and 0.38 for predicting no change", "work of separation": "an error in a change of 1.04 J/m², against a bar of 0.45 and 0.54 for predicting no change"}}, "known_limit": "Against measurements of liquid metals on crystals with a gap, this method's works of separation did worse than predicting no change. They are those of ideal, clean faces, and can be many times the measured ones, above all on diamond, SiC and nitrides. Our DFT code often warns that a k-mesh, which is shifted off Γ, lacks the crystal's symmetry. For 107 bulk crystals with that warning, the HSE06 gaps were within 0.1 eV of VASP's. Its effect on the slabs is untested.", "warnings": ["Nothing tests how far the two crystals would react in time, or whether this interface could be grown. Other faces, endings or oxygen contents can give very different values."], "substrate": {"formula": "ZnSe", "space_group": "F-43m", "lattice_lengths_A": [5.645, 5.645, 5.645], "face": "(110)", "cells_in_the_ending": 1, "outer_planes_before_relaxing": "ZnSe, ZnSe at 2.0 Å", "on_the_relaxed_bare_face": "each element's outermost atom lies at a depth of 0.0 Å for Se and 0.6 Å for Zn", "hse06_gap_eV": 2.34, "r2scan_rvv10_gap_without_spin_orbit_coupling_eV": 1.87, "spin_orbit_coupling_included": true, "bare_ionisation_energy_eV": 6.18, "bare_electron_affinity_eV": 3.83}, "film": {"formula": "Au", "space_group": "Fm-3m", "lattice_lengths_A": [4.112, 4.112, 4.112], "face": "(110)", "cells_in_the_ending": 1, "outer_planes_before_relaxing": "Au, Au at 1.5 Å, Au at 2.9 Å", "note": "The lattice lengths are the unstrained crystal's, and the bare levels the strained film's.", "bare_work_function_eV": 5.07}, "fit": "2 cells of Au(110) on 1 of ZnSe(110), with [001] along [1-10], in 22.5 Å² and 36 atoms; the film is strained by −2.9% and −2.9% in the plane and +4.9% along its normal", "values": {"electron_barrier_eV": 1.17, "hole_barrier_eV": 1.17, "work_of_separation_J_per_m2": 0.88, "shortest_distance_across_A": 2.55, "interface_dipole_eV": 0.06}, "standard_errors": {}, "definitions": {"electron_barrier_eV": "The substrate's conduction edge less the Fermi level.", "hole_barrier_eV": "The Fermi level less the substrate's valence edge.", "work_of_separation_J_per_m2": "The energy to part the interface into two relaxed slabs, with the film still strained.", "shortest_distance_across_A": "The shortest distance between an atom of the substrate and one of the film.", "interface_dipole_eV": "How far joining raises the film's levels against the substrate's, from where a common vacuum level puts them."}, "search": ["the learned potential PET-MAD, with D3's dispersion, relaxed 32 placings, and has a work of separation of 0.92 J/m² for this one", "ZnSe ends, before relaxing and in one cell of its face, in ZnSe, ZnSe at 2.0 Å"], "other_endings": [], "bonding": "shortest distance across 2.55 Å (Au–Zn, the film's atom first); contacts within 1.17 times their covalent radii and 0.7 Å of both atoms' shortest: Au–Zn 4.4 per nm² at 2.55 Å, Au–Se 4.4 per nm² at 2.58 Å", "structure": {"cell_A": [[3.991, 0.0, 0.0], [0.0, 5.645, 0.0], [0.0, 0.0, 44.8]], "symbols": "Zn Se Zn Se Zn Se Zn Se Zn Se Zn Se Zn Se Zn Se Zn Se Zn Se Au Au Au Au Au Au Au Au Au Au Au Au Au Au Au Au", "substrate_atoms": 20, "positions_from_the_learned_potential_A": [[1.99, 3.24, 7.57], [3.99, 4.36, 6.94], [0.0, 5.63, 9.01], [2.0, 1.41, 9.11], [2.0, 2.83, 11.11], [0.0, 4.25, 11.06], [0.0, 0.0, 13.08], [2.0, 1.41, 13.08], [2.0, 2.82, 15.07], [0.0, 4.23, 15.07], [0.0, 0.0, 17.07], [2.0, 1.41, 17.07], [2.0, 2.82, 19.06], [0.0, 4.23, 19.06], [0.0, 5.64, 21.05], [2.0, 1.4, 21.05], [2.02, 2.84, 23.0], [0.02, 4.22, 23.06], [3.93, 0.04, 25.0], [1.93, 1.44, 24.99], [0.92, 3.5, 37.86], [2.91, 2.09, 36.47], [0.92, 3.5, 34.86], [2.91, 2.09, 33.34], [0.91, 3.5, 31.8], [2.92, 2.09, 30.24], [0.95, 3.5, 28.7], [2.99, 2.14, 27.23], [0.92, 0.68, 37.86], [2.91, 4.91, 36.47], [0.92, 0.68, 34.86], [2.91, 4.91, 33.34], [0.91, 0.68, 31.81], [2.91, 4.91, 30.29], [0.96, 0.68, 28.73], [3.02, 4.91, 27.28]], "relaxed_positions_A": [[1.99, 3.24, 7.57], [3.99, 4.36, 6.94], [0.0, 5.63, 9.01], [2.0, 1.41, 9.11], [2.0, 2.83, 11.11], [0.0, 4.25, 11.06], [0.0, 0.0, 13.08], [2.0, 1.41, 13.08], [2.0, 2.82, 15.07], [0.0, 4.23, 15.07], [0.0, 0.0, 17.07], [2.0, 1.41, 17.07], [2.0, 2.82, 19.06], [0.0, 4.23, 19.06], [-0.0, 5.65, 21.07], [1.99, 1.41, 21.05], [2.01, 2.86, 23.01], [0.01, 4.24, 23.07], [3.94, 0.03, 25.05], [1.93, 1.44, 24.98], [0.91, 3.48, 37.82], [2.9, 2.07, 36.42], [0.9, 3.48, 34.81], [2.9, 2.07, 33.3], [0.91, 3.47, 31.78], [2.92, 2.06, 30.23], [0.95, 3.47, 28.71], [3.01, 2.1, 27.23], [0.91, 0.65, 37.82], [2.9, 4.89, 36.42], [0.9, 0.66, 34.81], [2.9, 4.89, 33.3], [0.91, 0.66, 31.78], [2.91, 4.88, 30.28], [0.96, 0.65, 28.72], [3.0, 4.87, 27.29]], "largest_force_eV_per_A": 0.015}, "run_times": ["structure search with the learned potential PET-MAD and D3 (36 atoms): 79 s on 16 vCPUs (AMD EPYC).", "r²SCAN+rVV10 potentials and edges of a bulk crystal in our DFT code (2 atoms): 5 s on 16 vCPUs (Intel Xeon).", "HSE06 band edges of a bulk crystal in our DFT code (2 atoms): 6 s on 16 vCPUs (AMD EPYC).", "r²SCAN+rVV10 relaxation of a slab in our DFT code, 3 runs (16 to 36 atoms): 15 to 115 s each on 16 vCPUs (AMD EPYC, Intel Xeon).", "r²SCAN+rVV10 single point of a slab in our DFT code, 3 runs (16 to 36 atoms): 9 to 83 s each on 16 vCPUs (AMD EPYC)."]}